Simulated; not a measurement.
{"formula": "Ba5AlRh2O11", "space_group": "Pnma", "property": "effective masses", "method": {"name": "r²SCAN without spin–orbit coupling or phonons, as the bare bands' conductivity masses, averaged over each edge's carriers at 300 K", "program": "The DFT code and BoltzTraP2 26.3.1"}, "notes": ["A carrier's mass is the harmonic mean over directions.", "The distance to the next band is the least at one k-point, among the states within 0.1 eV of the edge.", "A density-of-states mass is that of one band with both spins which would hold as many carriers.", "The moments are held in their order, which a real crystal may have lost at 300 K. Another order, even of nearly the same energy, can halve or double a heavy mass.", "Values are capped at 50 mₑ. A heavier mass is only rough, and the interpolation's noise can make it far too light.", "Coordinates of k are in the reciprocal axes of the conventional cell.", "The remaining notes are on the crystal's structure and ground state.", "r²SCAN can choose the wrong magnetic order, or give one to a crystal that really has none."], "caution": "Some of these results are doubtful; see the notes after them.", "values": {"electron_mass_mₑ": 11, "electron_masses_by_direction_mₑ": {"along b": 5.5, "along c": 11, "along a": "over 50"}, "electron_density_of_states_mass_mₑ": 9.9, "effective_density_of_conduction_states_at_300_K_per_cm3": 7.8e+20, "conduction_bottom_at": "near k = (0, 0.43, 0)", "distance_to_the_next_conduction_band_of_its_spin_eV": 0.0, "distance_to_the_conduction_bottom_of_the_other_spin_eV": 2.21, "hole_mass_mₑ": 4.8, "hole_masses_by_direction_mₑ": {"along b": 3.8, "along c": 5.1, "along a": 6.0}, "hole_density_of_states_mass_mₑ": 3.5, "effective_density_of_valence_states_at_300_K_per_cm3": 1.6e+20, "valence_top_at": "near k = (0, 0.43, 0)", "distance_to_the_next_valence_band_of_its_spin_eV": 0.0, "distance_to_the_valence_top_of_the_other_spin_eV": 0.36}, "structure": {"cell": {"a": 18.73, "b": 5.767, "c": 11.069}, "sites": [["Ba", "4c", 0.0275, 0.25, 0.1052], ["Ba", "4c", 0.069, 0.25, 0.4729], ["Ba", "4c", 0.2479, 0.25, 0.8759], ["Ba", "4c", 0.3263, 0.25, 0.5517], ["Ba", "4c", 0.362, 0.25, 0.1945], ["Al", "4c", 0.1886, 0.25, 0.2426], ["Rh", "4c", 0.0664, 0.25, 0.793], ["Rh", "4c", 0.4357, 0.25, 0.7971], ["O", "4c", 0.1504, 0.25, 0.6901], ["O", "4c", 0.2291, 0.25, 0.1009], ["O", "4c", 0.2495, 0.25, 0.3607], ["O", "4c", 0.408, 0.25, 0.9637], ["O", "4c", 0.4699, 0.25, 0.624], ["O", "8d", 0.014, 0.0203, 0.6815], ["O", "8d", 0.1011, 0.0158, 0.9], ["O", "8d", 0.1359, 0.5006, 0.2558]], "relaxed_in": "r²SCAN", "starting_structure": "a guess, made by putting other elements into another crystal's structure, and relaxing or resizing it with learned potentials"}, "ground_state": {"method": "r²SCAN", "program": "dft", "energy_above_hull_meV_per_atom": 0, "magnetic_order": "ferromagnetic", "kind_of_order_is_decided_in_this_method": false}, "notes_on_the_results": {"notes": ["Electrons, whose edge lies at a point near k = (0, 0.43, 0): 5.55 mₑ along b, 11.3 along c and 120 along a, with a harmonic mean of 10.8. Their density-of-states mass, that of one band with both spins which would hold as many carriers as all their valleys do, is 9.87 mₑ. At the edge's own wavevector, the next band of its spin lies 0.02 eV higher. Among the states within 0.1 eV of the edge, that vertical distance falls to zero. The other spin's edge lies about 2.21 eV higher.", "HSE06 puts the conduction bottom at Γ, so the electrons' masses may differ from these.", "HSE06 puts the valence top at Γ, so the holes' masses may differ from these.", "The gap of these bands, 0.14 eV, is well under HSE06's, 1.03, but HSE06 can overstate the gaps of such compounds, so either may be the nearer.", "The real crystal may be a metal, without these band edges.", "The remaining notes are on the crystal's structure and ground state.", "The magnetic order is undecided, since the lowest states are too close to rank with confidence.", "Without a U, the gap in r²SCAN of a compound with moments on an open d shell can be several times too narrow.", "The ground state leaves out spin–orbit coupling, which is strong on Rh, and can change or remove the moments, and with them the order and any gap."], "on_the_method": {"known_error": "We have no test on magnets or on bands as narrow as its electrons' and holes', whose masses depend strongly on the functional, and whose real carriers often hop as small polarons."}}, "run_times": {"this_property": ["r²SCAN single point with band energies, 8 runs (76 atoms, 36 k-points, spin-polarised): from 80 s (bands at 2 k-points) to 9.3 min (bands at 160 k-points) on 16 vCPUs, summing to 45 min.", "BoltzTraP2, band interpolation and Boltzmann transport (76 atoms, 28 bands, 190 irreducible k-points): 5 s on 4 vCPUs (Intel Xeon).", "Together these used 12 vCPU-hours."]}}